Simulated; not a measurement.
{"formula": "Ba4As2O", "space_group": "I4mm", "property": "phonon spectrum", "method": {"name": "harmonic phonons by finite displacements in r²SCAN+rVV10", "program": "Our DFT code for the forces and phonopy 4.13 for the interpolation, with our own scripts for the force constants and sums", "known_error": "In our tests of r²SCAN, 11 of 136 crystals with a measured structure had an imaginary mode, and in 7 crystals whose lowest mode was at 20i to 73i cm⁻¹, VASP's lay within 9 cm⁻¹ of it."}, "notes": ["The force constants are from frozen waves at 4 distinct wavevectors, on a superlattice that is at least 10 Å across.", "The LO–TO splitting is from Born charges and ε∞ found by perturbation theory in our DFT code with r²SCAN.", "The optical frequencies at Γ are without the shift of the longitudinal modes.", "The zone's boundary is listed only where a wave doubles the cell.", "The dispersion's lines are in the reciprocal axes of the conventional cell, and run from Γ up to the wave that doubles the primitive cell. A point with * is interpolated, which is least sure for the lowest branches, and can make a real mode imaginary. At ζ = 0 the longitudinal modes have their shift for that direction.", "A negative frequency is an imaginary one.", "Wavevectors q are in the reciprocal axes of the conventional cell."], "caution": "Some of these results are doubtful; see the notes after them.", "structure": {"cell": {"a": 5.103, "c": 17.462}, "sites": [["Ba", "2a", 0, 0, 0], ["Ba", "2a", 0, 0, 0.354], ["Ba", "4b", 0, 0.5, 0.1724], ["As", "2a", 0, 0, 0.5366], ["As", "2a", 0, 0, 0.8075], ["O", "2a", 0, 0, 0.1531]], "relaxed_in": "r²SCAN+rVV10", "starting_structure": "a guess, made by putting other elements into another crystal's structure, and relaxing or resizing it with learned potentials"}, "values": {"has_imaginary_modes": true, "most_imaginary_frequency_cm-1": -14, "most_imaginary_at": "q = (1/2, 1/2, 0)", "highest_frequency_cm-1": 391, "optical_frequencies_at_gamma_cm-1": [34, 34, 49, 61, 61, 77, 77, 81, 81, 84, 106, 106, 116, 120, 150, 215, 259, 259], "highest_longitudinal_frequency_at_gamma_cm-1": 302, "frequencies_at_zone_boundary_cm-1": {"q = (1/2, 1/2, 0)": [-14, 17, 37, 42, 63, 70, 79, 83, 86, 86, 88, 96, 100, 105, 114, 125, 135, 176, 204, 390, 391], "q = (0, 0, 1)": [24, 24, 35, 35, 49, 56, 56, 59, 75, 76, 76, 80, 80, 106, 106, 108, 135, 171, 245, 259, 259], "q = (1/2, 0, 1/2)": [34, 42, 46, 49, 58, 59, 66, 86, 86, 89, 95, 99, 100, 110, 112, 124, 137, 158, 201, 274, 390]}, "dispersion_cm-1": {"(ζ, 0, 0)": {"ζ = 0": [0, 0, 0, 34, 41, 49, 61, 61, 77, 80, 81, 84, 103, 106, 116, 120, 134, 150, 215, 259, 302], "ζ = 1/4*": [28, 31, 40, 46, 48, 58, 61, 68, 81, 82, 85, 91, 103, 111, 120, 129, 136, 147, 208, 267, 348], "ζ = 1/2*": [32, 42, 47, 49, 56, 59, 70, 82, 86, 89, 96, 99, 99, 111, 114, 123, 136, 159, 201, 274, 390], "ζ = 3/4*": [20, 38, 44, 46, 54, 58, 61, 71, 80, 83, 85, 91, 101, 104, 108, 129, 134, 154, 217, 267, 337], "ζ = 1": [24, 24, 35, 35, 49, 56, 56, 59, 75, 76, 76, 80, 80, 106, 106, 108, 135, 171, 245, 259, 259]}, "(ζ, ζ, 0)": {"ζ = 0": [0, 0, 0, 34, 41, 49, 61, 61, 77, 80, 81, 84, 103, 106, 116, 120, 134, 150, 215, 259, 302], "ζ = 1/8*": [23, 24, 36, 39, 45, 54, 56, 69, 80, 81, 84, 86, 109, 109, 119, 124, 133, 147, 212, 279, 317], "ζ = 1/4*": [35, 35, 36, 46, 50, 55, 75, 80, 85, 86, 89, 91, 105, 107, 120, 125, 140, 154, 205, 327, 350], "ζ = 3/8*": [18, 26, 37, 45, 61, 63, 75, 84, 87, 89, 94, 97, 99, 101, 116, 124, 136, 172, 202, 372, 379], "ζ = 1/2": [-14, 17, 37, 42, 63, 70, 79, 83, 86, 86, 88, 96, 100, 105, 114, 125, 135, 176, 204, 390, 391]}, "(0, 0, ζ)": {"ζ = 0": [0, 0, 0, 34, 34, 49, 61, 61, 77, 77, 81, 81, 86, 106, 106, 117, 146, 169, 250, 259, 259], "ζ = 1/4*": [9, 9, 18, 34, 34, 49, 60, 60, 77, 77, 81, 81, 86, 106, 106, 115, 144, 170, 249, 259, 259], "ζ = 1/2*": [17, 17, 34, 34, 35, 49, 59, 59, 77, 77, 81, 81, 84, 106, 106, 112, 141, 170, 247, 259, 259], "ζ = 3/4*": [22, 22, 35, 35, 49, 50, 57, 57, 76, 76, 80, 80, 80, 106, 106, 109, 137, 171, 245, 259, 259], "ζ = 1": [24, 24, 35, 35, 49, 56, 56, 59, 75, 76, 76, 80, 80, 106, 106, 108, 135, 171, 245, 259, 259]}}, "density_of_states": {"bin_width_cm-1": 20, "percent_of_modes": [2, 10, 14, 11, 21, 13, 9, 3, 2, 0, 4, 0, 0, 2, 1, 1, 1, 1, 2, 2], "percent_imaginary": 0.2}, "mean_frequency_cm-1": null, "zero_point_energy_meV_per_atom": null, "vibrational_entropy_J_per_K_mol_atoms": null, "isochoric_heat_capacity_J_per_K_mol_atoms": null}, "ground_state": {"method": "r²SCAN+rVV10", "program": "our DFT code", "energy_above_hull_meV_per_atom": 0, "magnetic_order": "none"}, "notes_on_the_results": {"notes": ["There are imaginary modes at 1 of the 4 wavevectors that were calculated. The lowest calculated mode is 14i cm⁻¹ at q = (1/2, 1/2, 0). It has 96% of its kinetic energy on Ba. Ba moves furthest. So the crystal would probably distort at 0 K, unless zero-point motion prevents it. Heat can make such a structure stable, which harmonic phonons can't show.", "The sums over the modes don't count as values, since they need every mode to be real. With every imaginary mode, which is 0.2% of all, taken as a real one of the same size, the sums over the zone give a mean frequency of 113 cm⁻¹, a zero-point energy of 21.0 meV per atom, and at 298 K an entropy of 46.4 and a heat capacity of 24.1 J/(K·mol of atoms). The lowest gap in the spectrum runs from 176 to 201 cm⁻¹.", "The remaining notes are on the crystal's structure and ground state.", "At its size, the gap in r²SCAN+rVV10 is typically 20 to 40% too narrow, by our tests, and can be under half the real one."]}, "run_times": {"this_property": ["Our DFT code, r²SCAN+rVV10 single point (7 atoms, 256 k-points): 18 s on 4 vCPUs (Intel Xeon).", "Our DFT code, r²SCAN+rVV10 single point, 39 runs: from 11 s (7 atoms, 256 k-points) to 67 s (14 atoms, 128 k-points) on 16 vCPUs, summing to 23 min.", "Our DFT code, r²SCAN DFPT permittivity and Born charges with their ground state (7 atoms, 100 k-points, further k-points of its own for the field's response): 31 s on 16 vCPUs (AMD EPYC).", "phonopy, phonon spectrum and thermal properties from given force constants (7 atoms): 2 s on 4 vCPUs (AMD EPYC).", "phonopy, phonon density of states from given force constants (7 atoms): 1 s on 4 vCPUs (AMD EPYC).", "phonopy, phonon dispersion from given force constants (7 atoms): 1 s on 4 vCPUs (AMD EPYC).", "Together these used 6.2 vCPU-hours."]}}